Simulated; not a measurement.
{"series": "Adsorption of the compounds MCp2 on a free monolayer of MoS₂, with one top S in 16 missing", "what_changes": "the central atom M", "about": "These values are gathered from the members' own records, and the series may have further members that aren't given here. A pair of members is compared in the methods that have both. The methods disagree on it if two put it in opposite orders, each by more than any stated margin, and it's otherwise too close to tell if one is within that margin. Signs are counted likewise. A percentage is null where the mean size is within the margin. Agreement between methods doesn't show that they're right.", "quantities": [{"quantity": "adsorption energy, in eV", "methods_and_checks": ["Plane-wave PAW DFT, with one adsorbate in a periodic slab's cell. A learned potential proposed the poses, r²SCAN+rVV10 relaxed the best, and the other functionals took its lowest structure, which they relaxed again on metals and left as it was elsewhere, so another form may be lower in them. Each value is for the lowest structure found in which the adsorbate stays whole, counted from the clean slab and the free adsorbate, and is negative for binding. A member that reacted in every start, or in effect in its lowest structure, is missing. Reactions weren't searched for and no barrier was calculated, so a member with no remark on a lower product may be only metastable too. Members can also differ in their cell, as each one's coverage shows, and unlike surfaces in their slab's thickness and in how fully they're ended."], "members": [{"member": "MgCp2", "note": "0.7 per nm²; no bond to the surface; its class is unchecked against measurements", "r²SCAN+rVV10": -0.55, "rev-vdW-DF2": -0.52, "RPBE-D3": -0.62, "HSE06-D3": -0.8, "ωB97M-V": -0.68}, {"member": "CoCp2", "note": "0.7 per nm²; no bond to the surface; its class is unchecked against measurements; its own record has a doubt", "r²SCAN+rVV10": -1.21, "rev-vdW-DF2": -1.16, "RPBE-D3": -1.19, "HSE06-D3": -1.3}, {"member": "RuCp2", "note": "0.7 per nm²; no bond to the surface; its class is unchecked against measurements; its own record has a doubt", "r²SCAN+rVV10": -0.55, "rev-vdW-DF2": -0.52, "RPBE-D3": -0.63, "HSE06-D3": -0.8}], "agreement": {"margin": 0.05, "all methods": {"on_each_member's_sign": {"agree": 3, "disagree": 0}, "on_each_pair's_order": {"agree": 2, "disagree": 0, "too_close_to_tell": 1}}, "rev-vdW-DF2 against r²SCAN+rVV10": {"on_each_member's_sign": {"agree": 3, "disagree": 0}, "on_each_pair's_order": {"agree": 2, "disagree": 0, "too_close_to_tell": 1}, "mean_difference": 0.0367, "mean_absolute_difference_as_percent_of_the_mean_size": 4.8, "mean_absolute_difference_in_changes_between_members_as_percent_of_their_mean_size": 3.0}, "RPBE-D3 against r²SCAN+rVV10": {"on_each_member's_sign": {"agree": 3, "disagree": 0}, "on_each_pair's_order": {"agree": 2, "disagree": 0, "too_close_to_tell": 1}, "mean_difference": -0.0433, "mean_absolute_difference_as_percent_of_the_mean_size": 7.4, "mean_absolute_difference_in_changes_between_members_as_percent_of_their_mean_size": 15.2}, "HSE06-D3 against r²SCAN+rVV10": {"on_each_member's_sign": {"agree": 3, "disagree": 0}, "on_each_pair's_order": {"agree": 2, "disagree": 0, "too_close_to_tell": 1}, "mean_difference": -0.197, "mean_absolute_difference_as_percent_of_the_mean_size": 25.5, "mean_absolute_difference_in_changes_between_members_as_percent_of_their_mean_size": 24.2}}}]}